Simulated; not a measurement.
{"formula": "Ca3Rh(CN)3", "space_group": "P6_3/m", "property": "lattice thermal conductivity", "of": {"temperature_K": 300}, "method": {"name": "the phonons' Boltzmann equation with three-phonon, four-phonon and isotope scattering, and wave-like tunnelling between branches, on forces from r²SCAN", "program": "The DFT code, and phono3py 4.13, with our own scripts for the force constants, the four-phonon rates and the isotopes' scattering", "known_error": "In our test of r²SCAN near 300 K on 44 crystals that are bonded in three dimensions, it lay typically 13% above single crystals' measured values and 50% above polycrystals', and one in ten was off by a factor of 2. Our first tests had four-phonon rates from the quartic constants alone. With this record's method, on r²SCAN's or r²SCAN+rVV10's forces from the DFT code, 68 crystals' conductivities near 300 K lay a median of 12% above their measured values, and missed them by a factor of 1.3 on average. Most of those have no molecular ion."}, "notes": ["The crystal is taken as perfectly ordered, and any mixing of its elements on one kind of site, as in a solid solution, would usually lower the conductivity, and greatly if their masses differ widely.", "The conductivity is a mean over directions, for the perfect lattice as it is at 0 K, whether or not that survives to this temperature.", "The force constants were fitted to the forces in 70 randomly displaced supercells, with Born charges found by perturbation theory with r²SCAN.", "The strongest bonds set the cubic forces' share, which says little of a loosely held atom.", "The carriers' medians are weighted by the heat that each mode carries, and that of the free path needn't be the product of the other two. These medians follow whichever modes still carry the heat, so more scattering can raise them.", "Branches are counted from the lowest at each wavevector.", "The phonons' mesh has 275 wavevectors, and a listed mode's share of the heat is that of all its equivalent wavevectors together. The modes nearest Γ also stand for the longer waves that the mesh misses, so their shares, and those of the lowest frequencies, depend on the mesh.", "Tunnelling between branches is in the conductivity, and is left out of the shares of the heat and of the medians.", "Wavevectors q are in the reciprocal axes of the conventional cell."], "values": {"conductivity_W_per_m_K": 2.3, "conductivity_by_axis_W_per_m_K": {"a": 1.8, "b": 1.8, "c": 3.3}, "isotopically_pure_conductivity_W_per_m_K": 2.3, "conductivity_in_100_nm_grains_W_per_m_K": 1.8, "conductivity_by_axis_within_one_100_nm_grain_W_per_m_K": {"a": 1.4, "b": 1.4, "c": 2.6}, "frequency_below_which_heat_is_carried_in_100_nm_grains_cm-1": {"50%": 58, "90%": 179}, "percent_of_heat_by_the_lowest_three_branches_in_100_nm_grains": 61, "lattice_thermal_diffusivity_mm2_per_s": 1.2, "isochoric_heat_capacity_MJ_per_m3_K": 1.93, "heat_carriers": {"median_free_path_nm": 18, "median_speed_km_per_s": 2.7, "median_lifetime_ps": 5.8, "percent_of_heat_capacity_that_carries_half_the_heat": 0.84}, "frequency_below_which_heat_is_carried_cm-1": {"50%": 52, "90%": 162}, "percent_of_heat_by_frequency_cm-1": {"0 to 20": 8, "20 to 40": 26, "40 to 60": 27, "60 to 80": 12, "80 to 100": 6, "100 to 120": 2, "120 to 140": 5, "140 to 160": 4, "160 to 180": 3, "180 to 200": 3, "over 200": 5}, "percent_of_heat_by_branch": {"1": 22, "2": 29, "3": 18, "4": 3, "5": 4, "6": 1, "7 to 60": 22}, "modes_that_carry_the_most_heat": [{"branch": 2, "at": "q = (1/5, 0, 0)", "equivalent_wavevectors": 6, "frequency_cm-1": 25, "speed_km_per_s": 2.8, "lifetime_ps": 41, "percent_of_heat": 8.9}, {"branch": 3, "at": "q = (1/5, 0, 0)", "equivalent_wavevectors": 6, "frequency_cm-1": 51, "speed_km_per_s": 5.0, "lifetime_ps": 8.4, "percent_of_heat": 6.0}, {"branch": 3, "at": "q = (1/5, 0, 1/11)", "equivalent_wavevectors": 12, "frequency_cm-1": 57, "speed_km_per_s": 4.2, "lifetime_ps": 5.9, "percent_of_heat": 4.7}, {"branch": 1, "at": "q = (0, 0, 1/11)", "equivalent_wavevectors": 2, "frequency_cm-1": 16, "speed_km_per_s": 2.7, "lifetime_ps": 89, "percent_of_heat": 4.0}, {"branch": 2, "at": "q = (0, 0, 1/11)", "equivalent_wavevectors": 2, "frequency_cm-1": 16, "speed_km_per_s": 2.7, "lifetime_ps": 89, "percent_of_heat": 4.0}, {"branch": 2, "at": "q = (1/5, 0, 1/11)", "equivalent_wavevectors": 12, "frequency_cm-1": 39, "speed_km_per_s": 3.7, "lifetime_ps": 6.3, "percent_of_heat": 4.0}, {"branch": 1, "at": "q = (1/5, 0, 1/11)", "equivalent_wavevectors": 12, "frequency_cm-1": 26, "speed_km_per_s": 2.4, "lifetime_ps": 12, "percent_of_heat": 3.1}, {"branch": 3, "at": "q = (0, 0, 1/11)", "equivalent_wavevectors": 2, "frequency_cm-1": 38, "speed_km_per_s": 6.2, "lifetime_ps": 11, "percent_of_heat": 2.5}], "heat_capacity_weighted_anharmonic_linewidth_percent_of_frequency": 2.9, "cubic_forces_at_classical_thermal_displacements_percent_of_harmonic": 18, "four_phonon_percent_of_heat_carrying_phonons_scattering": 10, "tunnelling_percent_of_conductivity": 13}, "structure": {"cell": {"a": 8.543, "c": 5.084}, "sites": [["Ca", "6h", 0.357, 0.0585, 0.25], ["Rh", "2c", "1/3", "2/3", 0.25], ["C", "6h", 0.1313, 0.7, 0.25], ["N", "6h", 0.0157, 0.7452, 0.25]], "relaxed_in": "r²SCAN", "starting_structure": "a guess, made by putting other elements into a known structure and scaling its cell"}, "ground_state": {"method": "r²SCAN", "program": "dft", "energy_above_hull_meV_per_atom": 40, "magnetic_order": "none"}, "notes_on_the_results": {"notes": ["The isotopes' scattering is by Tamura's formula, with each atom's density of modes from our own sum over 16,666 wavevectors, in place of phono3py's widths.", "The four-phonon rates are our own sum of the golden rule. Beside the quartic constants, their amplitude has the cubic ones in second order, which cancel much of the quartic term where stiff bonds swing.", "Resonances, which the three-phonon rates already count, are subtracted from the four-phonon ones, and a rate that then falls below zero is set to zero.", "The conductivity would be 10% higher without four-phonon scattering, and unchanged in the relaxation-time approximation.", "Our own correction for the longest sound waves, which phono3py's mesh samples poorly, gives 13% of the conductivity.", "The grains' walls are taken to scatter every phonon. The conductivity in grains includes 0.29 W/(m K) of tunnelling, which was calculated again with the walls' scattering added to the modes' widths. The values by axis within one grain include tunnelling.", "Tunnelling isn't calculated again for the mean values without four-phonon scattering and with one isotope of each element, but is held at 0.29 W/(m K).", "By the fitted force constants, the lowest optical mode at Γ is 65 cm⁻¹, moving the atoms mostly perpendicular to c, with 48% of its kinetic energy on Rh, 24% on N, 17% on Ca and 11% on C; and the lowest mode of the waves that double the cell, at M, is 43 cm⁻¹, moving the atoms mostly perpendicular to c, with 50% of its kinetic energy on Ca and 32% on Rh. A mode can be low because its atoms are heavy, so these shares needn't show which atom is held most loosely.", "A separate calculation of its harmonic spectrum, by frozen waves, found no imaginary mode at its own wavevectors.", "The remaining notes are on the crystal's structure and ground state.", "At its size, the gap in r²SCAN is typically 20 to 40% too narrow, by our tests, and can be under half the real one."]}, "run_times": {"this_property": ["Drawing of randomly displaced supercells: 2 s on 4 vCPUs (AMD EPYC).", "r²SCAN single point, 74 runs: from 8 s (60 atoms, 2×2×2 k-mesh) to 55 s (100 atoms, 4 k-points) on 16 vCPUs, summing to 25 min.", "r²SCAN DFPT permittivity and Born charges with their ground state (20 atoms, 96 k-points, further k-points of its own for the field's response): 14 s on 16 vCPUs (AMD EPYC).", "phono3py and our own script, phonon Boltzmann transport with three-phonon scattering and randomly sampled four-phonon processes, after a fit of force constants to given forces (20 atoms, 275 three-phonon q-points): 8.9 min on 16 vCPUs (AMD EPYC).", "Together these used 9.0 vCPU-hours."]}}